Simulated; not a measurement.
{"capacitor": "A film of polar (Pca2₁) Hf₀.₅Zr₀.₅O₂ (001), 8 cation planes thick, at the polar bulk's lattice, between W(110) electrodes, polarised upwards, with one added H atom between cation planes 1 and 2", "model": "It's a periodic stack at 0 K, which starts as one domain with abrupt, coherent interfaces, though the search may move their outermost anions. One slab of the electrode joins the film's top to the next image's bottom, which shorts the capacitor. The cell's area is 79.2 Å², each plane has 6 of the film's cations, and the electrodes are strained onto it. The alloy is one ordered arrangement, with the same composition in every layer, so its gap can differ from a random alloy's. Unless a change is named, the film starts stoichiometric, with each face ending in half of a plane of O, one for each outermost cation. Polarisation is counted from the cubic fluorite's, with every O kept between its two planes of cations.", "method": "Plane-wave PAW DFT in VASP 6.6.1 at 520 eV, with 2 irreducible k-points, Gaussian smearing of 0.15 eV and no spin. For each face the learned potential PET-MAD proposed structures, from a basin-hopping search of the registry and the outermost atoms' places, at one orientation of the electrode. Where it found several low ones, they were ranked by three DFT steps each, in a film of 6 cation planes whose middle was held as in the bulk. The whole stack's atoms and its third cell vector were then relaxed in r²SCAN+rVV10, with PET-MAD proposing the steps. Every other method is a single point on that structure. In that relaxed stack PET-MAD tried 24 places for the atom. PET-MAD can miss a charged form or a better site, so a last start was copied from the ion that DFT found in another of our calculations. After three DFT steps the potential's best starts, and then that one, had 0.21 eV, 0.34 eV and 0.00 eV over the one that was relaxed in r²SCAN+rVV10, as a neutral cell. The defect repeats every 79 Å² (1.3×10¹⁴ cm⁻²), with its nearest image 5.2 Å away. A defect can trade electrons with the electrodes, and a charged one is then a sheet of charge, which can cost more than a dilute one would. The H comes from H₂ at 0 K, with no zero-point energy or correction of the molecule's binding. Where atoms took each other's sites, the defect is given where it ended. The bands' shifts are those of the electrostatic potential at the cations. A barrier is the distance from the Fermi level to the film's band edge, extrapolated to its outermost cations along the straight line of the electrostatic potential at its middle's atoms, whose slope is the field. In a polar (001) fluorite that line is fitted with a tail from each face, which falls to 31% a plane, so its field is the one that the middle would have without the faces' distortions. r²SCAN+rVV10's edges are those of a crystal that repeats the film's middle, on a Γ-centred mesh and without spin–orbit coupling. A layer's offset is null where it lacks a fifth or more of the bulk's anions.", "known_errors": "These energies have no measured values to be checked against. Faces of nearly the same energy can have very different barriers, and the search can miss a lower one. Between HfO₂, Hf₀.₅Zr₀.₅O₂ and ZrO₂ on one electrode, beyond the usual shift between those films, 30% of the barriers differed by over 0.25 eV (14% of their mean), and the worst by 2.5 eV, which can reverse the change on switching. So such a difference may come from the face that was found, and not from the film or electrode.", "numerical_checks": "The relaxation took 4 DFT points, and left a largest force of 0.042 eV/Å. A single point with spin ended with no moment over 0.05 µB.", "doubts": ["Some of these results are doubtful; see the notes after them."], "the_film's_bulk": {"lattice": "stress-free", "atoms_in_its_cell": 12, "that_cell's_r²SCAN+rVV10_edges_A": [5.245, 5.035, 5.057], "angles_deg": [90.0, 90.0, 90.0], "gaps_eV": {"r²SCAN+rVV10": 4.59, "PBEsol": 4.03, "LDA": 3.97, "RPBE": 4.14, "TASK": 5.33, "HSE06": 5.75}, "the_polar_phase's_r²SCAN+rVV10_polarisation_across_the_film_uC_per_cm2": 54.7, "its_PBEsol_optical_permittivity": 5.22}, "the_electrodes": {"crystal": "bcc W", "face": "W(110)", "r²SCAN+rVV10_bulk_a_b_c_A": [3.153, 3.153, 3.153], "principal_strains_to_fit_the_film_percent": [2.1, 0.3], "atomic_planes": 5, "atoms_in_its_first_plane": {"W": 11}}, "energy_to_make_it_eV": {"r²SCAN+rVV10": 0.72, "PBEsol": 0.66, "LDA": 0.59, "RPBE": 0.71, "the_methods_agree_in_sign": "yes", "PBEsol_on_a_finer_k-mesh": 0.66}, "without_the_defect": {"outcome": "It stays polar, with 107% of the bulk's polarisation across its middle.", "r²SCAN+rVV10_barriers_at_the_bottom_and_top_eV": {"for_electrons": [1.56, 2.04], "for_holes": [3.06, 2.58]}, "r²SCAN+rVV10_upward_field_MV_per_cm": 2.7}, "r²SCAN+rVV10_surroundings": {"the_moved_or_added_atom": {"height_above_the_bottom_cation_plane_A": 1.41, "its_nearest_atoms_A": "Hf 1.95; Hf 2.02; O 2.18; O 2.36; O 2.38; O 2.39; O 2.49; O 2.78", "Bader_charge_e": -0.55}, "electrons_that_the_electrode's_own_atoms_gain_at_the_bottom_and_top_by_Bader": [-0.39, -0.05], "cation_planes_from_the_bottom": {"height_A": [0.0, 2.55, 5.08, 7.61, 10.14, 12.65, 15.17, 17.65], "cations'_offset_above_their_layer's_anions_A": [null, 0.35, 0.3, 0.3, 0.31, 0.31, 0.31, null], "that_offset_in_the_bulk_A": [0.29, 0.29, 0.29, 0.29, 0.29, 0.29, 0.29, 0.29], "states_at_the_Fermi_level_per_eV_and_cation": [0.085, 0.0049, 0.00023, 1.9e-05, 5.3e-05, 0.00065, 0.009, 0.22], "cations'_mean_Bader_charge_e": [2.47, 2.66, 2.67, 2.67, 2.67, 2.67, 2.66, 2.29], "that_offset_without_the_defect_A": [null, 0.29, 0.31, 0.31, 0.31, 0.32, 0.32, null], "the_defect's_shift_of_the_bands_against_the_Fermi_level_eV": [0.0, 0.07, 0.09, 0.09, 0.07, 0.05, 0.03, 0.0]}}, "r²SCAN+rVV10_structure": {"formula": "O96Hf24Zr24W55H1", "cell_A": [[5.245, 0.0, 0.0], [0.005, 15.105, 0.0], [-0.499, 3.781, 31.817]], "only_these_atoms_are_printed": "those within 4.5 Å of the defect", "atoms_x_y_z_A": "W 0.27 6.95 -2.63; O 3.96 8.89 -1.26; O 3.32 4.25 -1.23; O 0.69 3.40 -1.21; O 0.65 6.90 -0.66; Zr 2.54 7.72 -0.08; Hf 5.01 5.05 -0.07; Zr 2.39 2.68 -0.01; Hf 5.08 10.01 0.16; O 3.29 6.08 0.71; O 1.33 4.09 1.17; O 1.34 8.87 1.20; O 3.96 3.65 1.22; O 4.02 8.65 1.32; H 0.43 6.25 1.41; Hf 0.09 2.69 2.50; Zr 2.68 5.04 2.54; Hf 0.06 7.69 2.67; O 1.82 6.73 3.29; O 4.36 6.07 3.39; O 1.10 4.07 3.75; O 3.75 3.67 3.77; O 1.12 9.12 3.79; O 3.74 8.73 3.83; Hf 4.97 5.01 5.09; Zr 2.38 7.71 5.12; O 0.59 6.73 5.78"}, "notes_on_the_results": {"doubts": ["Atoms near the defect ended up to 1.3 Å from their sites, so the energy includes their moving, and it may be spread over several sites."]}, "run_times": ["r²SCAN+rVV10 relaxation of the film's bulk crystal in VASP (12 atoms): 974 s on 32 vCPUs (AMD EPYC).", "r²SCAN+rVV10, PBEsol, LDA, RPBE, TASK band edges of the film's bulk crystal in VASP (12 atoms): 110 s on 32 vCPUs (AMD EPYC).", "HSE06 band edges of the film's bulk crystal in VASP (12 atoms): 2,856 s on 32 vCPUs (AMD EPYC).", "r²SCAN+rVV10 Berry phases and PBEsol optical permittivity of the film's bulk crystal in VASP (12 atoms): 1,084 s on 32 vCPUs (AMD EPYC).", "r²SCAN+rVV10 relaxation of an electrode's bulk crystal in VASP (2 atoms): 181 s on 16 vCPUs (AMD EPYC).", "r²SCAN+rVV10 relaxation and single points of a molecule in VASP (2 atoms): 117 s on 16 vCPUs (AMD EPYC).", "search for an interface's structure with the learned potential PET-MAD, 2 runs (127 atoms): 578 to 656 s each on 32 vCPUs (Intel Xeon).", "first relaxation of a capacitor with the learned potential PET-MAD, 8 runs (163 to 199 atoms): 20 to 67 s each on 8 vCPUs (AMD EPYC).", "r²SCAN+rVV10 relaxation of a capacitor in VASP, with steps from PET-MAD, 11 runs (163 to 200 atoms): 1,349 to 3,618 s each on 32 vCPUs (AMD EPYC, Intel Xeon).", "search for a defect's site with the learned potential PET-MAD (199 atoms): 156 s on 32 vCPUs (AMD EPYC).", "r²SCAN+rVV10 single point of a capacitor in VASP, with Bader charges by critic2, 2 runs (199 to 200 atoms): 1,703 to 2,313 s each on 32 vCPUs (AMD EPYC).", "PBEsol, LDA, RPBE single points of a capacitor in VASP, 2 runs (199 to 200 atoms): 1,621 to 2,251 s each on 32 vCPUs (AMD EPYC).", "PBEsol single point of a capacitor in VASP, 2 runs (199 to 200 atoms): 2,206 to 2,415 s each on 32 vCPUs (AMD EPYC).", "r²SCAN+rVV10 single point of a capacitor with spin in VASP, 2 runs (199 to 200 atoms): 2,469 to 4,086 s each on 32 vCPUs (AMD EPYC).", "tighter r²SCAN+rVV10 single point of a capacitor with spin in VASP (199 atoms): 4,264 s on 32 vCPUs (AMD EPYC).", "TASK single point of a capacitor in VASP (199 atoms): 2,053 s on 32 vCPUs (AMD EPYC).", "r²SCAN+rVV10 band edges and Berry phase of a crystal that repeats the film's middle in VASP (12 atoms): 81 s on 32 vCPUs (AMD EPYC)."]}